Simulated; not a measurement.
{"material": "Fd-3m Si(110) on P-4m2 HgCdTe₂(100) [zincblende (110)]", "family": "junctions of semiconductors and insulators", "design": {"substrate": "HgCdTe2", "film": "Si", "fit": 1}, "method": "One abrupt interface between two stoichiometric slabs in vacuum, at 0 K, with the film strained to the substrate. Indices are on the axes of each space group's standard setting. Each crystal was relaxed beforehand in r²SCAN+rVV10 in VASP. The learned potential PET-MAD ranked its faces and endings, and with D3 chose the arrangement, and but for magnetic metals and some other magnets set the film's thinning and inner displacements and each slab's far face, which DFT holds as they are. r²SCAN+rVV10 in our DFT code (PAW, 480 eV, dipole correction) relaxed up to 6 Å on each side of the interface, and the same atoms of each slab alone, for up to three pairs of endings. The values are those of the pair with the highest work of separation less the cost of its two cuts, which is the potential's less what the bare slabs gain in DFT. Band edges are those of the unstrained bulk crystals in HSE06, plus any spin–orbit shift from r²SCAN in VASP, lined up by the atoms' potentials in each slab's middle, and followed to the interface along any field there.", "check_against_measurements": {"summary": "The valence offsets were compared with published measurements on 103 pairs, whatever face was measured, and the conduction offsets on 40, many of them derived from measured gaps. They were 0.91 and 0.93 eV off (root mean square). Half of the valence offsets were within 0.38 eV, but 19 missed by over 1 eV, and the worst by 3.9 eV. Sorted afterwards, those with a face that is said to be made neutral by a partly filled plane, or with a warning of a field, did no better than predicting no change, and those with a gap of over 6 eV were about 1.2 eV off. The work and the dipole are unchecked. About a fifth of the library was added after this comparison: most of its magnets, ordered alloys and semimetals, every crystal of over 24 atoms, and those with Pr, Nd or a noble gas.", "properties": {"valence offset": {"bar": "missed, with a mean error in a change of 0.92 eV, against a bar of 0.35 and 1.76 for predicting no change", "least_change_taken_as_resolved": "0.95 eV"}, "conduction offset": {"bar": "missed, with a mean error in a change of 0.70 eV, against a bar of 0.35 and 1.42 for predicting no change", "least_change_taken_as_resolved": "0.95 eV"}}}, "known_limit": "Our DFT code often warns that a k-mesh, which is shifted off Γ, lacks the crystal's symmetry. For 107 bulk crystals with that warning, the HSE06 gaps were within 0.1 eV of VASP's. Its effect on the slabs is untested.", "warnings": ["Spin–orbit coupling may close or invert HgCdTe₂'s gap, which these edges don't allow for, so they may be out by a few tenths of an eV.", "Under this face, HgCdTe₂'s ordered cell has planes with unlike shares of Hg and Cd, where a random alloy's are alike. So its bare levels and the values belong to this ordering and ending, and needn't be the alloy's.", "HgCdTe₂ is a small ordered cell, which stands for a crystal whose mixed atoms are usually disordered. Its gap and band edges may differ from a random one's by a few tenths of an eV.", "Nothing tests how far the two crystals would react in time, or whether this interface could be grown. Other faces, endings or oxygen contents can give very different values."], "caution": "Some of these results are doubtful; see the notes after them.", "substrate": {"formula": "HgCdTe2", "space_group": "P-4m2", "lattice_lengths_A": [4.609, 4.609, 6.555], "face": "(100)", "cells_in_the_ending": 1, "outer_planes_before_relaxing": "HgTe, CdTe at 2.3 Å", "on_the_relaxed_bare_face": "each element's outermost atom lies at a depth of 0.0 Å for Te, 0.8 Å for Hg and 2.4 Å for Cd", "hse06_gap_eV": 0.43, "r2scan_rvv10_gap_without_spin_orbit_coupling_eV": 0.29, "spin_orbit_coupling_included": true, "bare_ionisation_energy_eV": 5.22, "bare_electron_affinity_eV": 4.79}, "film": {"formula": "Si", "space_group": "Fd-3m", "lattice_lengths_A": [5.431, 5.431, 5.431], "face": "(110)", "cells_in_the_ending": 1, "outer_planes_before_relaxing": "Si₂, Si₂ at 1.9 Å", "note": "The lattice lengths are the unstrained crystal's, and the bare levels the strained film's.", "hse06_gap_eV": 1.12, "r2scan_rvv10_gap_without_spin_orbit_coupling_eV": 0.72, "spin_orbit_coupling_included": false, "bare_ionisation_energy_eV": 5.43, "bare_electron_affinity_eV": 4.31}, "fit": "3 cells of Si(110) on 2 of HgCdTe₂(100), with [1-1-2] along [001], in 60.4 Å² and 118 atoms; the film is strained by −1.5% and −2.0% in the plane and +1.1% along its normal", "values": {"valence_offset_eV": 0.33, "conduction_offset_eV": 1.01, "work_of_separation_J_per_m2": 1.47, "shortest_distance_across_A": 2.42, "interface_dipole_eV": 0.54, "alignment": "staggered (type II), with the lower conduction edge in HgCdTe₂ and the higher valence edge in Si"}, "standard_errors": {"valence_offset_eV": 0.2, "conduction_offset_eV": 0.2, "interface_dipole_eV": 0.2}, "definitions": {"valence_offset_eV": "The film's valence edge less the substrate's.", "conduction_offset_eV": "The film's conduction edge less the substrate's.", "work_of_separation_J_per_m2": "The energy to part the interface into two relaxed slabs, with the film still strained.", "shortest_distance_across_A": "The shortest distance between an atom of the substrate and one of the film.", "interface_dipole_eV": "How far joining raises the film's levels against the substrate's, from where a common vacuum level puts them.", "standard_errors": "Rough allowances for tied endings, a field in a slab, charge in r²SCAN's bands or a semimetal's gap on the k-mesh. They aren't statistical, and leave out the method's own error."}, "search": ["the learned potential PET-MAD, with D3's dispersion, relaxed 32 placings of 2 pairs of endings, and has a work of separation of 1.44 J/m² for this one", "HgCdTe₂ ends, before relaxing and in one cell of its face, in HgTe, CdTe at 2.3 Å", "Si ends, before relaxing and in one cell of its face, in Si₂, Si₂ at 1.9 Å", "HgCdTe₂'s indices are on its ordered cell's axes, and its (100) is the (110) face of its parent zincblende", "the far face of Si, away from the interface, is capped with hydrogen, which the count of atoms includes"], "other_endings": ["in the same DFT with HgCdTe₂ ending in CdTe, HgTe at 2.3 Å, which ranks 0.12 J/m² behind: valence offset +0.71 eV, conduction offset +1.39 eV, dipole +1.03 eV and work of separation 1.36 J/m², with a bare ionisation energy of 5.11 eV for HgCdTe₂ and Si–Cd nearest across (its joined cell's furthest atom, of Te, moved 1.43 Å; less sure, for charge in r²SCAN's own bands, states deep in a bare slab's gap and a rearranged joined cell)"], "bonding": "shortest distance across 2.42 Å (Si–Hg, the film's atom first); contacts within 1.17 times their covalent radii and 0.7 Å of both atoms' shortest: Si–Hg 5.0 per nm² at 2.42–2.56 Å, Si–Te 5.0 per nm² at 2.57–2.67 Å", "structure": {"cell_A": [[0.0, 6.555, 0.0], [-9.218, 0.0, 0.0], [0.0, 0.0, 60.48]], "symbols": "Cd Te Hg Te Cd Te Hg Te Cd Te Hg Te Cd Te Hg Te Cd Te Hg Te Cd Te Hg Te Cd Te Hg Te Cd Te Hg Te Cd Te Hg Te Cd Te Hg Te Si Si Si Si Si Si Si Si Si Si Si Si Si Si Si Si Si Si Si Si Si Si Si Si H H Si Si Si Si Si Si Si Si Si Si Si Si Si Si Si Si Si Si Si Si Si Si Si Si H H Si Si Si Si Si Si Si Si Si Si Si Si Si Si Si Si Si Si Si Si Si Si Si Si H H", "substrate_atoms": 40, "positions_from_the_learned_potential_A": [[-2.3, 2.85, 8.26], [-4.61, 1.51, 7.44], [-4.61, 0.12, 9.87], [-2.3, 4.98, 10.04], [-2.3, 3.28, 12.29], [-4.61, 1.65, 12.29], [-4.61, 0.0, 14.59], [-2.3, 4.91, 14.59], [-2.3, 3.28, 16.9], [-4.61, 1.65, 16.9], [-4.61, 0.0, 19.2], [-2.3, 4.91, 19.2], [-2.3, 3.28, 21.51], [-4.61, 1.65, 21.51], [-4.61, 0.0, 23.81], [-2.3, 4.91, 23.81], [-2.37, 3.08, 25.91], [-4.67, 1.53, 26.2], [-4.67, 6.31, 28.55], [-2.58, 3.68, 28.92], [-6.91, 2.85, 8.26], [-9.21, 1.51, 7.44], [-9.22, 0.12, 9.87], [-6.91, 4.98, 10.04], [-6.91, 3.28, 12.29], [0.0, 1.65, 12.29], [0.0, 0.0, 14.59], [-6.91, 4.91, 14.59], [-6.91, 3.28, 16.9], [0.0, 1.65, 16.9], [0.0, 0.0, 19.2], [-6.91, 4.91, 19.2], [-6.91, 3.28, 21.51], [0.0, 1.65, 21.51], [0.0, 0.0, 23.81], [-6.91, 4.91, 23.81], [-6.93, 3.19, 26.02], [-0.02, 1.64, 26.16], [-8.6, 1.29, 28.92], [-7.19, 5.26, 28.04], [-1.35, 3.61, 51.84], [-3.67, 3.6, 51.84], [-1.35, 0.33, 49.91], [-0.6, 4.69, 49.91], [-1.35, 3.61, 47.98], [-3.67, 3.59, 47.97], [-1.35, 0.33, 46.04], [-0.6, 4.68, 46.04], [-1.35, 3.61, 44.1], [-3.67, 3.59, 44.1], [-1.35, 0.33, 42.16], [-0.6, 4.68, 42.16], [-1.35, 3.61, 40.21], [-3.67, 3.59, 40.21], [-1.35, 0.33, 38.27], [-0.6, 4.68, 38.27], [-1.35, 3.61, 36.33], [-3.67, 3.59, 36.33], [-1.35, 0.33, 34.4], [-0.58, 4.69, 34.42], [-1.39, 3.57, 32.55], [-3.7, 3.65, 32.53], [-1.22, 0.4, 30.48], [-0.8, 4.68, 30.61], [-0.83, 4.34, 53.04], [-4.19, 2.87, 53.04], [-4.43, 5.79, 51.84], [-6.74, 5.79, 51.84], [-4.42, 2.52, 49.91], [-3.67, 0.32, 49.91], [-4.42, 5.79, 47.98], [-6.74, 5.78, 47.97], [-4.42, 2.51, 46.04], [-3.67, 0.31, 46.04], [-4.42, 5.79, 44.1], [-6.74, 5.78, 44.1], [-4.42, 2.51, 42.16], [-3.67, 0.31, 42.16], [-4.42, 5.79, 40.21], [-6.74, 5.78, 40.21], [-4.42, 2.51, 38.27], [-3.67, 0.31, 38.27], [-4.42, 5.79, 36.33], [-6.74, 5.78, 36.33], [-4.45, 2.51, 34.42], [-3.68, 0.32, 34.39], [-4.43, 5.84, 32.41], [-6.78, 5.76, 32.33], [-4.35, 2.59, 30.57], [-3.53, 0.44, 30.57], [-3.9, 6.52, 53.04], [-7.27, 5.06, 53.04], [-7.5, 1.42, 51.84], [-0.6, 1.42, 51.84], [-7.49, 4.7, 49.91], [-6.74, 2.5, 49.91], [-7.5, 1.42, 47.98], [-0.6, 1.41, 47.97], [-7.5, 4.7, 46.04], [-6.74, 2.5, 46.04], [-7.5, 1.42, 44.1], [-0.6, 1.41, 44.1], [-7.5, 4.7, 42.16], [-6.74, 2.5, 42.16], [-7.5, 1.42, 40.21], [-0.6, 1.41, 40.21], [-7.5, 4.7, 38.27], [-6.74, 2.5, 38.27], [-7.5, 1.42, 36.33], [-0.6, 1.41, 36.33], [-7.48, 4.71, 34.35], [-6.75, 2.49, 34.39], [-7.43, 1.44, 32.42], [-0.55, 1.39, 32.48], [-7.66, 4.5, 30.43], [-6.74, 2.39, 30.36], [-6.98, 2.15, 53.04], [-1.12, 0.69, 53.04]], "relaxed_positions_A": [[-2.3, 2.85, 8.26], [-4.61, 1.51, 7.44], [-4.61, 0.12, 9.87], [-2.3, 4.98, 10.04], [-2.3, 3.28, 12.29], [-4.61, 1.65, 12.29], [-4.61, 0.0, 14.59], [-2.3, 4.91, 14.59], [-2.3, 3.28, 16.9], [-4.61, 1.65, 16.9], [-4.61, 0.0, 19.2], [-2.3, 4.91, 19.2], [-2.3, 3.28, 21.51], [-4.61, 1.65, 21.51], [-4.61, 0.0, 23.81], [-2.3, 4.91, 23.81], [-2.36, 3.06, 25.9], [-4.65, 1.51, 26.19], [-4.7, 6.22, 28.57], [-2.55, 3.67, 28.9], [-6.91, 2.85, 8.26], [-9.21, 1.51, 7.44], [-9.22, 0.12, 9.87], [-6.91, 4.98, 10.04], [-6.91, 3.28, 12.29], [0.0, 1.65, 12.29], [0.0, 0.0, 14.59], [-6.91, 4.91, 14.59], [-6.91, 3.28, 16.9], [0.0, 1.65, 16.9], [0.0, 0.0, 19.2], [-6.91, 4.91, 19.2], [-6.91, 3.28, 21.51], [0.0, 1.65, 21.51], [0.0, 0.0, 23.81], [-6.91, 4.91, 23.81], [-6.93, 3.14, 26.02], [-0.03, 1.6, 26.14], [-8.6, 1.29, 28.99], [-7.22, 5.25, 27.99], [-1.35, 3.62, 51.84], [-3.67, 3.61, 51.84], [-1.35, 0.34, 49.91], [-0.6, 4.7, 49.91], [-1.35, 3.62, 47.97], [-3.67, 3.6, 47.97], [-1.35, 0.34, 46.04], [-0.6, 4.69, 46.04], [-1.35, 3.62, 44.1], [-3.67, 3.6, 44.1], [-1.35, 0.34, 42.15], [-0.6, 4.69, 42.15], [-1.35, 3.62, 40.21], [-3.67, 3.6, 40.21], [-1.35, 0.34, 38.27], [-0.6, 4.69, 38.27], [-1.35, 3.62, 36.33], [-3.67, 3.6, 36.33], [-1.35, 0.34, 34.39], [-0.58, 4.7, 34.41], [-1.39, 3.56, 32.55], [-3.7, 3.65, 32.52], [-1.23, 0.39, 30.46], [-0.8, 4.67, 30.6], [-0.83, 4.35, 53.03], [-4.19, 2.88, 53.03], [-4.43, 5.8, 51.84], [-6.74, 5.8, 51.84], [-4.42, 2.53, 49.91], [-3.67, 0.33, 49.91], [-4.42, 5.8, 47.97], [-6.74, 5.79, 47.97], [-4.42, 2.52, 46.04], [-3.67, 0.32, 46.04], [-4.42, 5.8, 44.1], [-6.74, 5.79, 44.1], [-4.42, 2.52, 42.15], [-3.67, 0.32, 42.15], [-4.42, 5.8, 40.21], [-6.74, 5.79, 40.21], [-4.42, 2.52, 38.27], [-3.67, 0.32, 38.27], [-4.42, 5.8, 36.33], [-6.74, 5.79, 36.33], [-4.45, 2.52, 34.42], [-3.69, 0.33, 34.38], [-4.44, 5.85, 32.4], [-6.79, 5.76, 32.31], [-4.34, 2.59, 30.56], [-3.54, 0.44, 30.55], [-3.9, 6.53, 53.03], [-7.27, 5.07, 53.03], [-7.5, 1.43, 51.84], [-0.6, 1.43, 51.84], [-7.49, 4.71, 49.91], [-6.74, 2.51, 49.91], [-7.5, 1.43, 47.97], [-0.6, 1.42, 47.97], [-7.5, 4.71, 46.04], [-6.74, 2.51, 46.04], [-7.5, 1.43, 44.1], [-0.6, 1.42, 44.1], [-7.5, 4.71, 42.15], [-6.74, 2.51, 42.15], [-7.5, 1.43, 40.21], [-0.6, 1.42, 40.21], [-7.5, 4.71, 38.27], [-6.74, 2.51, 38.27], [-7.5, 1.43, 36.33], [-0.6, 1.42, 36.33], [-7.48, 4.71, 34.34], [-6.75, 2.5, 34.38], [-7.43, 1.45, 32.4], [-0.55, 1.39, 32.46], [-7.67, 4.51, 30.41], [-6.73, 2.41, 30.34], [-6.98, 2.16, 53.03], [-1.12, 0.7, 53.03]], "largest_force_eV_per_A": 0.012}, "notes_on_the_results": {"warnings": ["Alone, the slab of Si has states deep in its gap, as a face that isn't fully reconstructed does. Its bare levels, the dipole and the work may therefore be far from a real surface's, and so may the line-up where the crystals hardly bond.", "In r²SCAN's narrower gaps the two crystals' bands overlap, so charge that passes between them may make the offsets too small.", "The joined cell has rearranged, moving an atom of Hg in HgCdTe₂ by 1.5 Å, and another search could end elsewhere."]}, "run_times": ["structure search with the learned potential PET-MAD and D3 (118 atoms): 330 s on 16 vCPUs (AMD EPYC).", "r²SCAN+rVV10 potentials and edges of a bulk crystal in our DFT code, 2 runs (2 to 4 atoms): 4 to 5 s each on 16 vCPUs (AMD EPYC, Intel Xeon).", "HSE06 band edges of a bulk crystal in our DFT code, 2 runs (2 to 4 atoms): 6 to 8 s each on 16 vCPUs (AMD EPYC, Intel Xeon).", "r²SCAN+rVV10 relaxation of a slab in our DFT code, 5 runs (40 to 118 atoms): 81 to 422 s each on 16 vCPUs (AMD EPYC, Intel Xeon).", "r²SCAN+rVV10 single point of a slab in our DFT code, 5 runs (40 to 118 atoms): 27 to 162 s each on 16 vCPUs (AMD EPYC, Intel Xeon)."]}